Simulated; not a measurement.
{"property": "binding of a point defect to a dislocation", "host": "Nb", "host_structure": "bcc", "dislocation": "1/2⟨111⟩ screw dislocation", "burgers_vector": "1/2⟨111⟩, 2.83 Å long", "line": "⟨111⟩", "defect": "Au in place of Nb", "series": ["Substitutes for Nb, and its vacancy, at the 1/2⟨111⟩ screw dislocation in Nb, by defect", "Au in place of Nb at the dislocations of Nb, by dislocation", "Substitutional Au at the 1/2⟨111⟩ screw dislocation in bcc elements, by host"], "definition": "The defect's energy in the perfect crystal less that at its best place found at the core, each over the same cell without it, so that a positive value means attraction. The defect is defined by the atoms added and removed, and may take any shape.", "cell": "A periodic cell of 405 atoms, 8.5 Å long along the line, has two straight dislocations of opposite sign. Each lies 20 Å from the nearest other, and the cell was strained to cancel its mean normal stresses across the line, which leaves shear stresses of up to 0.1 GPa. One dislocation takes the defect.", "method": "Plane-wave PAW DFT in our DFT code, at 0 K, with no vibrations or spin–orbit coupling. Every run has a cutoff of 330 eV (the middle of its fade, and below the program's default for many elements) and Gaussian smearing of 0.25 eV. PBEsol relaxed the structures, at its own lattice. The values in r²SCAN and RPBE are single points on those, scaled to each one's own volume. Each supercell's energy follows our DFT code's search for lower electronic states, magnetic ones included. The reference is a perfect supercell of 216 atoms with the same length along the line. Forces are under 0.02 eV/Å, with the atoms over 11 Å across the line from the defect held, on a 1×1×2 k-mesh that is shifted by a quarter step. Half-shifted meshes of 2×2×7 and 3×3×7 in the two cells, run from the same moments with no new search, change PBEsol's binding by +0.04 eV, which is added to each method's value. They also decide between places within 0.08 eV.", "search": "At the core the learned potential PET-MAD made 31 relaxations, from unlike sites and from random leaps. DFT relaxed 4 structures: the lowest of those and some sites picked for their strain or bonding. The perfect crystal was searched likewise, with 1 in DFT.", "known_errors": "This kind of calculation narrowly missed its check against measurements. r²SCAN gave 9 of 13 bindings within a factor of 1.5 (median error 18%), while H in Al, N in Fe, O in Ta and Ag in Al were 36 to 70% too weak. Differences between like cases had 13 of 16 signs right, but a median error of 53%, where 50% was allowed. That covers only the hosts Al, Fe, Ni, Cu, Ag, Ta and W. In a test with embedded-atom potentials, this cell bound a vacancy 1% more strongly in W and 7% more strongly in Fe than a cell over twice as wide. In 5 DFT repeats, a line at least half as long again changed the binding by 0.015 eV (3%) on average. In 11 random cases, a search twice as wide and from another seed changed none by over 0.03 eV (3%). On nine bindings in Al, Cu, Mo and W, eight of them in smaller cells, r²SCAN in VASP differed by 0.012 eV (2%) on average, and by at most 0.035 eV (9%). On 27 in Al, Nb and Ta it differed by 0.029 eV (4%) on average, and most for Fe, whose moments differed too: by 0.12 eV (14%) in Ta, and by 0.23 eV in Nb, where our DFT code found no binding. In 58 tests of r²SCAN, PBEsol and RPBE on small cells, these settings gave forces within 0.5% of those at 600 eV with the default cores.", "doubts": ["Some of these results are doubtful; see the notes after them."], "binding_energy_eV": {"PBEsol": -0.12, "r²SCAN": -0.1, "RPBE": -0.09}, "agreement": "All find repulsion. They span 0.03 eV, or 29% of their mean size.", "by_place": {"about": "PBEsol's binding at each unlike place that it relaxed, on the relaxations' mesh, plus the finer meshes' change of the best place's binding. So the other rows can be 0.1 eV off.", "columns": ["x from the core's middle (Å)", "y", "the clean site's volume (% over the crystal's)", "nearest atoms", "binding (eV)"], "rows": [[1.5, 8.8, -0.6, "14 Nb at 2.81–3.33 Å", -0.12], [9.7, -9.7, 0.1, "14 Nb at 2.84–3.27 Å", 0.01, "between the dislocations"], [-2.7, 1.8, 0.8, "12 Nb at 2.76–3.22 Å", -0.24], [-1.2, -0.6, 2.8, "12 Nb at 2.78–3.33 Å", -0.24]]}, "structures_in_PBEsol": {"about": "Of the main states. Atoms are given in Å from the guest, with z along the line, and at the core y normal to {110}. The crystal's nearest neighbours are 2.83 Å apart. A Löwdin charge depends on its basis, and suits only a comparison of the two places.", "clean_core": {"atoms_unlike_the_crystal's_by_common_neighbour_analysis_in_2.83_ang_of_line": {"other": 3}}, "at_the_core": {"ang_from_the_core's_middle": 8.9, "clean_site's_Voronoi_volume_percent_over_the_crystal's": -0.6, "nearest_atoms": "14 Nb at 2.81–3.33 Å", "ang_off_its_site": 0.01, "host_atoms_that_moved_over_0.3_bonds": 0, "Lowdin_charge_e": 0.65, "moment_added_to_the_cell_muB": 0.0, "atoms": ["Au 0.00 0.00 0.00", "Nb 2.69 0.00 0.83", "Nb -2.70 0.01 -0.81", "Nb -0.01 0.00 -2.84", "Nb -0.01 0.00 2.84", "Nb 1.32 2.36 -1.02", "Nb -1.33 -2.35 1.04", "Nb -1.33 2.36 1.03", "Nb 1.32 -2.36 -1.04", "Nb -1.31 -2.31 -1.79", "Nb 1.30 -2.32 1.79", "Nb 1.30 2.32 1.81", "Nb -1.31 2.32 -1.80", "Nb 2.61 0.00 -2.01", "Nb -2.63 0.01 2.04"]}, "in_the_perfect_crystal": {"nearest_atoms": "14 Nb at 2.85–3.25 Å", "ang_off_its_site": 0.0, "host_atoms_that_moved_over_0.3_bonds": 0, "Lowdin_charge_e": 0.64, "moment_added_to_the_cell_muB": 0.0, "atoms": ["Au 0.00 0.00 0.00", "Nb 0.00 0.00 2.85", "Nb 0.00 0.00 -2.85", "Nb 2.71 0.00 0.96", "Nb -2.71 0.00 -0.96", "Nb -1.35 2.35 0.96", "Nb 1.35 -2.35 -0.96", "Nb -1.36 -2.34 0.96", "Nb 1.36 2.34 -0.96", "Nb -2.65 0.00 1.88", "Nb 2.65 0.00 -1.88", "Nb 1.33 2.30 1.88", "Nb -1.33 -2.30 -1.88", "Nb 1.33 -2.30 1.88", "Nb -1.33 2.30 -1.88"]}}, "notes_on_the_results": {"doubts": ["The defect is hardly bound or is repelled, so the value is only that of the best place tried, 9 Å from the core's middle, and would tend to zero farther out."]}, "run_times": ["PBEsol relaxation of the host alone in the dipole's cell, with a search for lower electronic states, in our DFT code (405 atoms): 86 s on one H200.", "a search of a defect's sites and shapes, with the learned potential PET-MAD, 2 runs (216 to 405 atoms): 54 to 92 s each on 16 vCPUs (AMD EPYC, Intel Xeon).", "PBEsol relaxation of the defect in the dipole's cell, with a search for lower electronic states, in our DFT code, 4 runs (405 atoms): 79 to 83 s each on one H100.", "PBEsol single point of the host alone in the dipole's cell, on a finer mesh, in our DFT code (405 atoms): 27 s on one H200.", "PBEsol single point of the defect in the dipole's cell, on a finer mesh, in our DFT code (405 atoms): 30 s on one H100.", "r²SCAN single point of the defect in the dipole's cell, with a search for lower electronic states, in our DFT code (405 atoms): 125 s on one H100.", "r²SCAN single point of the host alone in the dipole's cell, with a search for lower electronic states, in our DFT code (405 atoms): 124 s on one H100.", "RPBE single point of the defect in the dipole's cell, with a search for lower electronic states, in our DFT code (405 atoms): 71 s on one H100.", "RPBE single point of the host alone in the dipole's cell, with a search for lower electronic states, in our DFT code (405 atoms): 76 s on one H200.", "PBEsol relaxation of the host alone in the perfect supercell, with a search for lower electronic states, in our DFT code (216 atoms): 707 s on 16 vCPUs (AMD EPYC).", "PBEsol relaxation of the defect in the perfect supercell, with a search for lower electronic states, in our DFT code (216 atoms): 28 s on one H100.", "PBEsol single point of the host alone in the perfect supercell, on a finer mesh, in our DFT code (216 atoms): 22 s on one H200.", "PBEsol single point of the defect in the perfect supercell, on a finer mesh, in our DFT code (216 atoms): 21 s on one H100.", "r²SCAN single point of the defect in the perfect supercell, with a search for lower electronic states, in our DFT code (216 atoms): 42 s on one H100.", "r²SCAN single point of the host alone in the perfect supercell, with a search for lower electronic states, in our DFT code (216 atoms): 1,597 s on 16 vCPUs (AMD EPYC).", "RPBE single point of the defect in the perfect supercell, with a search for lower electronic states, in our DFT code (216 atoms): 26 s on one H100.", "RPBE single point of the host alone in the perfect supercell, with a search for lower electronic states, in our DFT code (216 atoms): 891 s on 16 vCPUs (AMD EPYC)."]}